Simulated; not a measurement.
{"series": "Wet etching by water, helped by H₃PO₄, with 3 further water molecules: M(OH) with three M′H₃ groups, one of which leaves", "what_changes": "the elements M and M′", "about": "These values are gathered from the members' own records, and the series may have further members that aren't given here. A pair of members is compared in the methods that have both. The methods disagree on it if two put it in opposite orders, each by more than any stated margin, and it's otherwise too close to tell if one is within that margin. Signs are counted likewise. A percentage is null where the mean size is within the margin. Agreement between methods doesn't show that they're right.", "quantities": [{"quantity": "the free-energy barrier at 25 °C, in kJ/mol, as the largest rise from the separate reactants, their complex or an intermediate", "methods_and_checks": ["Each cluster is a free molecule, whose name gives the bond that breaks after a dash, or as atoms 1 and 2 of its SMILES, and one step's rate isn't a film's etch rate. The functionals' values are def2-TZVPD single points by PySCF 2.15.1, in SMD water unless another continuum is named, on B3LYP-D4's structures, which a learned potential proposed, and with B3LYP-D4's vibrations. Any CCSD(T) is Psi4 1.11's DLPNO, with MP2's correction to the basis limit and ωB97M-V's solvation. The separate reactants are the cluster alone, and the etchant with its waters, each at 1 mol/L but for water, which is pure. Every method's barrier is along the path whose top is the lowest found by ωB97M-V, though it may start from a minimum beside that path, and every method's highest free energy is on that same path, which needn't be the lowest by the other methods. These calculations missed their check against measurements. ωB97M-V's barriers are 13 kJ/mol (17%) off on average for molecules in water, and order 49 of 53 clearly different pairs rightly, but its differences are about as far off as the measured ones are large. Against films' etch rates it's 27 kJ/mol (30%) off for Si, Ge and their compounds, and 44 (54%) too low for metals' oxides. It orders only 24 of 35 clear pairs of films rightly, and wrongly makes nitride faster than silica in dilute HF, and Ge slower than Si in H₂O₂.", "Water's own path also runs in such a bath, so a barrier above water's doesn't mean that this etchant slows the step."], "members": [{"member": "Si(SiH₃)₂(OH)–SiH₃", "note": "Direct. Its record lists a doubt.", "ωB97M-V": 124.7, "PBE0-D3(BJ)": 120.1, "r²SCAN-D4": 118.9, "LC-ωPBE-D3(BJ)": 135.8, "ωB97M-V in C-PCM": 129.4}, {"member": "Si(GeH₃)₂(OH)–GeH₃", "note": "Direct.", "ωB97M-V": 96.5, "PBE0-D3(BJ)": 96.4, "r²SCAN-D4": 94.4, "LC-ωPBE-D3(BJ)": 111.1, "ωB97M-V in C-PCM": 104.2}, {"member": "Ge(SiH₃)₂(OH)–SiH₃", "note": "Direct.", "ωB97M-V": 174.2, "PBE0-D3(BJ)": 162.8, "r²SCAN-D4": 160.1, "LC-ωPBE-D3(BJ)": 177.9, "ωB97M-V in C-PCM": 181.6}, {"member": "Ge(GeH₃)₂(OH)–GeH₃", "note": "Direct.", "ωB97M-V": 144.3, "PBE0-D3(BJ)": 141.3, "r²SCAN-D4": 140.1, "LC-ωPBE-D3(BJ)": 155.4, "ωB97M-V in C-PCM": 163.1}], "agreement": {"margin": 4.0, "all methods": {"on_each_member's_sign": {"agree": 4, "disagree": 0}, "on_each_pair's_order": {"agree": 6, "disagree": 0}}, "PBE0-D3(BJ) against ωB97M-V": {"on_each_member's_sign": {"agree": 4, "disagree": 0}, "on_each_pair's_order": {"agree": 6, "disagree": 0}, "mean_difference": -4.77, "mean_absolute_difference_as_percent_of_the_mean_size": 3.5, "mean_absolute_difference_in_changes_between_members_as_percent_of_their_mean_size": 14.0}, "r²SCAN-D4 against ωB97M-V": {"on_each_member's_sign": {"agree": 4, "disagree": 0}, "on_each_pair's_order": {"agree": 6, "disagree": 0}, "mean_difference": -6.55, "mean_absolute_difference_as_percent_of_the_mean_size": 4.9, "mean_absolute_difference_in_changes_between_members_as_percent_of_their_mean_size": 14.9}, "LC-ωPBE-D3(BJ) against ωB97M-V": {"on_each_member's_sign": {"agree": 4, "disagree": 0}, "on_each_pair's_order": {"agree": 6, "disagree": 0}, "mean_difference": 10.1, "mean_absolute_difference_as_percent_of_the_mean_size": 7.5, "mean_absolute_difference_in_changes_between_members_as_percent_of_their_mean_size": 12.9}, "ωB97M-V in C-PCM against ωB97M-V": {"on_each_member's_sign": {"agree": 4, "disagree": 0}, "on_each_pair's_order": {"agree": 6, "disagree": 0}, "mean_difference": 9.65, "mean_absolute_difference_as_percent_of_the_mean_size": 7.2, "mean_absolute_difference_in_changes_between_members_as_percent_of_their_mean_size": 16.9}}}, {"quantity": "the path's highest free energy above the separate reactants at 25 °C, in kJ/mol", "methods_and_checks": ["Each cluster is a free molecule, whose name gives the bond that breaks after a dash, or as atoms 1 and 2 of its SMILES, and one step's rate isn't a film's etch rate. The functionals' values are def2-TZVPD single points by PySCF 2.15.1, in SMD water unless another continuum is named, on B3LYP-D4's structures, which a learned potential proposed, and with B3LYP-D4's vibrations. Any CCSD(T) is Psi4 1.11's DLPNO, with MP2's correction to the basis limit and ωB97M-V's solvation. The separate reactants are the cluster alone, and the etchant with its waters, each at 1 mol/L but for water, which is pure. Every method's barrier is along the path whose top is the lowest found by ωB97M-V, though it may start from a minimum beside that path, and every method's highest free energy is on that same path, which needn't be the lowest by the other methods. These calculations missed their check against measurements. ωB97M-V's barriers are 13 kJ/mol (17%) off on average for molecules in water, and order 49 of 53 clearly different pairs rightly, but its differences are about as far off as the measured ones are large. Against films' etch rates it's 27 kJ/mol (30%) off for Si, Ge and their compounds, and 44 (54%) too low for metals' oxides. It orders only 24 of 35 clear pairs of films rightly, and wrongly makes nitride faster than silica in dilute HF, and Ge slower than Si in H₂O₂.", "Water's own path also runs in such a bath, so a barrier above water's doesn't mean that this etchant slows the step."], "members": [{"member": "Si(SiH₃)₂(OH)–SiH₃", "ωB97M-V": 124.7, "PBE0-D3(BJ)": 120.1, "r²SCAN-D4": 118.9, "LC-ωPBE-D3(BJ)": 135.8, "ωB97M-V in C-PCM": 129.4}, {"member": "Si(GeH₃)₂(OH)–GeH₃", "ωB97M-V": 96.5, "PBE0-D3(BJ)": 96.4, "r²SCAN-D4": 94.4, "LC-ωPBE-D3(BJ)": 111.1, "ωB97M-V in C-PCM": 104.2}, {"member": "Ge(SiH₃)₂(OH)–SiH₃", "ωB97M-V": 174.2, "PBE0-D3(BJ)": 162.8, "r²SCAN-D4": 160.1, "LC-ωPBE-D3(BJ)": 177.9, "ωB97M-V in C-PCM": 181.6}, {"member": "Ge(GeH₃)₂(OH)–GeH₃", "ωB97M-V": 144.3, "PBE0-D3(BJ)": 141.3, "r²SCAN-D4": 140.1, "LC-ωPBE-D3(BJ)": 155.4, "ωB97M-V in C-PCM": 163.1}], "agreement": {"margin": 4.0, "all methods": {"on_each_member's_sign": {"agree": 4, "disagree": 0}, "on_each_pair's_order": {"agree": 6, "disagree": 0}}, "PBE0-D3(BJ) against ωB97M-V": {"on_each_member's_sign": {"agree": 4, "disagree": 0}, "on_each_pair's_order": {"agree": 6, "disagree": 0}, "mean_difference": -4.77, "mean_absolute_difference_as_percent_of_the_mean_size": 3.5, "mean_absolute_difference_in_changes_between_members_as_percent_of_their_mean_size": 14.0}, "r²SCAN-D4 against ωB97M-V": {"on_each_member's_sign": {"agree": 4, "disagree": 0}, "on_each_pair's_order": {"agree": 6, "disagree": 0}, "mean_difference": -6.55, "mean_absolute_difference_as_percent_of_the_mean_size": 4.9, "mean_absolute_difference_in_changes_between_members_as_percent_of_their_mean_size": 14.9}, "LC-ωPBE-D3(BJ) against ωB97M-V": {"on_each_member's_sign": {"agree": 4, "disagree": 0}, "on_each_pair's_order": {"agree": 6, "disagree": 0}, "mean_difference": 10.1, "mean_absolute_difference_as_percent_of_the_mean_size": 7.5, "mean_absolute_difference_in_changes_between_members_as_percent_of_their_mean_size": 12.9}, "ωB97M-V in C-PCM against ωB97M-V": {"on_each_member's_sign": {"agree": 4, "disagree": 0}, "on_each_pair's_order": {"agree": 6, "disagree": 0}, "mean_difference": 9.65, "mean_absolute_difference_as_percent_of_the_mean_size": 7.2, "mean_absolute_difference_in_changes_between_members_as_percent_of_their_mean_size": 16.9}}}]}